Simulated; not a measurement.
{"property": "cleavage", "host": "SiC", "host_structure": "wurtzite", "plane": "(1 0 -1 0)", "series": ["The cleavage of wurtzite SiC", "The cleavage of wurtzite crystals on (1 0 -1 0)"], "definition": "The work of separation is the energy to part the crystal at a cut, per unit area, and so is the sum of the two new faces' energies. The rigid one moves the two sides apart with no atom relaxed, and the traction is its slope with the opening. The cut is the one with the lowest relaxed work that was found in the plane's own cell, and the lowest work also counts any wider cell that was searched. Griffith's toughness is the stress intensity at which a sharp mode-I crack on this plane releases the lowest work, by anisotropic elasticity in plane strain. It is given as a range over the directions of the crack's front. It leaves out lattice trapping and plastic flow, so a ductile metal's real toughness is far higher. The z axis is the plane's normal, so a slab's upper face is (1 0 -1 0).", "method": "r²SCAN in VASP 6.6.1 (a patched build), on 28 atoms that are 18.6 Å thick, in a cell of 3.07 × 5.05 Å, with about 12.5 Å of vacuum once they're apart. The learned potential PET-MAD ranked 12 cuts of the plane's own cell, and searched the lowest for other forms, in 84 relaxations from shakes and bursts of heat. It searched 3 doubled cells likewise, for reconstructions and stepped cuts, in 1017 more. r²SCAN then relaxed the starts that are listed, and every value and structure here is DFT's. No atom was added or removed, and a reconstruction of a longer period would be missed. Proposed forms in which a layer peels off were left out, since in a metastable crystal they begin another phase. So were clean faces on which the search's heat or hard shakes had put an atom on another element's site, or sunk one metal below another, which takes diffusion. The slab's middle, with 8 of its atoms, was held as in the crystal. The rest was relaxed on 32 k-points, and the energy is on 80 k-points, with Gaussian smearing of 0.1 eV and, where its faces differ, a dipole correction. A relaxation had that only if the slab has a gap and its two vacuum levels differ by over 1 eV. The closed cell has the same points in the plane, and its cut was opened by lengthening its third vector, with fewer points along that as it opens. All values are from plane waves to 600 eV and the PAW datasets Si and C_GW_new. Stresses were corrected for the basis's Pulay stress. Moments, parallel on each face, were tried on the atoms that lose bonds, in the rigid cut and in any low slab with a gap under 0.6 eV. A magnetic state is given if it's over 4 meV lower, so where moments are just setting in, a traction can be too high by a few per cent of the peak. PBEsol and r²SCAN+rVV10 repeated the key energies, and the traction at r²SCAN's peak, as single points on its structures, strained to their own lattices, but for r²SCAN+rVV10, which is on r²SCAN's. HSE06 repeated the relaxed work on the unstrained structures and 15 k-points, with r²SCAN's change to the finer mesh added. The other functionals had the starting moments of r²SCAN's magnetic states, and tried no others. Bader's charges are from critic2. Neighbours are listed out to 2.30 Å, or to 1.22 times the nearest one's distance if that is more, and gaps are those on the k-mesh. There is no spin–orbit coupling, zero-point motion or temperature.", "known_errors": "On the cases calculated so far, the main method missed its check against published measurements, most of them taken from abstracts or at second hand: Griffith's toughness was off by 31% (0.18 MPa√m) at the median of 37 measured planes of brittle crystals, and too low in 25, and the order was right in 92% of the pairs whose measurements differ by over 30%. The plane of lowest toughness was one that is seen to cleave most readily in 36 of 47 crystals. In a sample of planes, a finer k-mesh or a thicker slab moved the work by under 1%, but by 3% where a face reconstructs deeply. Single points in a second code, our DFT code, on the same structures gave most works within 2%, and all within about 4%. With dispersion a slab still attracts its images: twice the vacuum raised such functionals' works by up to 0.013 J/m², which is 3% of a layered crystal's. A harder search of the wider cells was then added wherever a wider form competes, except in metallic elements, but such a plane may have a still lower one. The traction is that of the cut of the lowest rigid work, and on the learned potential another cut's peak is over 10% lower in 4% of planes.", "rigid_work_of_separation_J_per_m2": {"r2SCAN": 6.73, "PBEsol": 6.47, "r2SCAN+rVV10": 7.17}, "relaxed_work_of_separation_J_per_m2": {"r2SCAN": 5.23, "PBEsol": 5.14, "r2SCAN+rVV10": 5.69, "HSE06": 5.27}, "agreement_on_the_lowest_work": "The methods span 0.55 J/m², or 10% of their mean size.", "peak_traction_GPa": {"r2SCAN": 54.7, "PBEsol": 53.0, "r2SCAN+rVV10": 55.5}, "agreement_on_the_traction": "The methods span 2.5 GPa, or 5% of their mean size.", "opening_at_the_peak_r2SCAN_ang": 0.52, "Griffith_toughness_r2SCAN_MPa_sqrt_m": [1.58, 1.64], "stiffness_along_the_normal_r2SCAN_GPa": 536, "cut": {"bonds_broken_in_the_cell": "2 Si–C of 1.88 Å", "outermost_atoms": "1 Si + 1 C on both faces", "gap_between_its_atomic_planes_ang": 1.77, "bonds_broken_per_nm2": 12.9, "rigid_work_per_broken_bond_r2SCAN_eV": 3.26}, "perfect_crystal_r2SCAN": {"space_group": "P6_3mc (186)", "conventional_cell_to_which_the_indices_refer": {"a_ang": 3.074, "c_ang": 5.047, "gamma": 120.0}, "gap_eV": 2.65, "atoms": [{"element": "Si", "neighbours_ang": "3 C at 1.882, 1 C at 1.897", "bader_charge_e": 2.77}, {"element": "C", "neighbours_ang": "3 Si at 1.882, 1 Si at 1.897", "bader_charge_e": -2.77}]}, "rigid_opening_r2SCAN": {"columns": ["opening_ang", "energy_J_per_m2", "traction_GPa", "gap_eV"], "rows": ["0 | 0.0 | 0.0 | 2.7", "0.15 | 0.275 | 33.0 | 2.71", "0.3 | 0.903 | 48.6 | 2.7", "0.45 | 1.683 | 54.2 | 2.43", "0.52 | 2.064 | 54.7 | 2.23", "0.6 | 2.5 | 54.1 | 2.0", "0.8 | 3.539 | 49.2 | 1.4", "1.05 | 4.646 | 38.8 | 0.82", "1.4 | 5.689 | 21.2 | 0.54", "1.9 | 6.329 | 7.0 | 0.59", "2.6 | 6.597 | 1.99 | 0.71", "3.6 | 6.697 | 0.49 | 0.67", "apart | 6.73 | – | 0.66"]}, "starts_on_the_coarser_mesh_r2SCAN": [{"start": "the rigid cut", "work_J_per_m2": 5.23, "ended": "as the one given"}, {"start": "a shake of the best", "work_J_per_m2": 5.23}], "relaxed_slab_r2SCAN": {"slab_gap_eV": 1.81, "ionisation_energy_of_the_highest_filled_level_which_may_be_a_surface_state_eV": 5.78, "outermost_atoms_of_either_face": [{"element": "C", "depth_ang": 0.0, "moved_outwards_ang": -0.09, "moved_sideways_ang": 0.07, "neighbours_ang": "1 Si at 1.725, 2 Si at 1.816", "bader_charge_e": -2.58}, {"element": "Si", "depth_ang": 0.15, "moved_outwards_ang": -0.25, "moved_sideways_ang": 0.11, "neighbours_ang": "1 C at 1.725, 2 C at 1.835", "bader_charge_e": 2.53}, {"element": "Si", "depth_ang": 0.72, "moved_outwards_ang": 0.07, "moved_sideways_ang": 0.06, "neighbours_ang": "2 C at 1.816, 1 C at 1.889, 1 C at 1.936", "bader_charge_e": 2.82}, {"element": "C", "depth_ang": 0.76, "moved_outwards_ang": 0.04, "moved_sideways_ang": 0.07, "neighbours_ang": "2 Si at 1.835, 1 Si at 1.889, 1 Si at 1.964", "bader_charge_e": -2.75}], "structure": {"cell_ang": [[3.074, 0.0, 0.0], [0.0, 5.047, 0.0], [0.0, 0.0, 29.4]], "atoms_ang": ["Si 0.000 -0.110 6.497", "C 0.000 -1.829 6.342", "Si 1.537 -2.470 7.066", "C 1.537 -4.358 7.101", "Si 1.537 -0.019 8.934", "C 1.537 -1.903 8.917", "Si 3.074 -2.516 9.793", "C 3.074 -4.418 9.795", "Si 3.074 -0.008 11.579", "C 3.074 -1.902 11.579", "Si 4.611 -2.526 12.462", "C 4.611 -4.423 12.462", "Si 4.611 -0.003 14.237", "C 4.611 -1.900 14.237", "Si 6.149 -2.526 15.125", "C 6.149 -4.423 15.125", "Si 6.149 -0.003 16.900", "C 6.149 -1.900 16.900", "Si 7.686 -2.531 17.783", "C 7.686 -4.425 17.783", "Si 7.686 0.007 19.568", "C 7.686 -1.895 19.567", "Si 9.223 -2.542 20.428", "C 9.223 -4.427 20.445", "Si 9.223 0.054 22.296", "C 9.223 -1.835 22.260", "Si 10.760 -2.634 22.865", "C 10.760 -4.352 23.020"]}}, "run_times": ["r²SCAN relaxation of the crystal, in VASP (4 atoms): 147 s on 16 vCPUs (AMD EPYC).", "a search of cuts and their faces on the learned potential PET-MAD (28 atoms): 153 s on 16 vCPUs (Intel Xeon).", "r²SCAN relaxation of a slab, in VASP (28 atoms): 759 s on 16 vCPUs (AMD EPYC).", "r²SCAN relaxation of a slab, from a shake, in VASP (28 atoms): 843 s on 16 vCPUs (AMD EPYC).", "r²SCAN single point of the closed cell, in VASP, 2 runs (28 atoms): 54 to 304 s each on 16 vCPUs (AMD EPYC).", "r²SCAN single point of a slab, in VASP, 3 runs (28 atoms): 125 to 1,171 s each on 16 vCPUs (AMD EPYC).", "r²SCAN single point of a partly opened cut, in VASP, 11 runs (28 atoms): 144 to 379 s each on 16 vCPUs (AMD EPYC, Intel Xeon).", "PBEsol relaxation of the crystal, in VASP (4 atoms): 32 s on 16 vCPUs (AMD EPYC).", "PBEsol single point of the closed cell, in VASP (28 atoms): 108 s on 16 vCPUs (AMD EPYC).", "PBEsol single point of a slab, in VASP, 2 runs (28 atoms): 191 to 217 s each on 16 vCPUs (AMD EPYC).", "PBEsol single point of a partly opened cut, in VASP (28 atoms): 248 s on 16 vCPUs (Intel Xeon).", "r²SCAN+rVV10 single point of the closed cell, in VASP (28 atoms): 156 s on 16 vCPUs (Intel Xeon).", "r²SCAN+rVV10 single point of a slab, in VASP, 2 runs (28 atoms): 349 to 383 s each on 16 vCPUs (AMD EPYC).", "r²SCAN+rVV10 single point of a partly opened cut, in VASP (28 atoms): 227 s on 16 vCPUs (AMD EPYC).", "HSE06 single point of the closed cell, in VASP (28 atoms): 304 s on 32 vCPUs (Intel Xeon).", "HSE06 single point of a slab, in VASP (28 atoms): 691 s on 32 vCPUs (AMD EPYC).", "a search of faces in a wider cell on the learned potential PET-MAD, 3 runs (56 atoms): 1,384 to 1,425 s each on 16 vCPUs (AMD EPYC, Intel Xeon).", "r²SCAN phonons and stiffness of the unstrained crystal, in VASP (32 atoms): 774 s on 32 vCPUs (Intel Xeon)."]}